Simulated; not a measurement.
{"material": "Im-3m Cs(110) on Cmc2₁ Al₄CO₄(110)", "family": "metals on semiconductors and insulators", "design": {"substrate": "Al4CO4", "film": "Cs", "fit": 1}, "method": "One abrupt interface between two stoichiometric slabs in vacuum, at 0 K, with the film strained to the substrate. Indices are on the axes of each space group's standard setting. Each crystal was relaxed beforehand in r²SCAN+rVV10 in VASP. The learned potential PET-MAD ranked its faces and endings, and with D3 chose the arrangement, and but for magnetic metals and some other magnets set the film's thinning and inner displacements and each slab's far face, which DFT holds as they are. r²SCAN+rVV10 in our DFT code (PAW, 480 eV, dipole correction) relaxed up to 6 Å on each side of the interface, and the same atoms of each slab alone, for up to three pairs of endings. The values are those of the pair with the highest work of separation less the cost of its two cuts, which is the potential's less what the bare slabs gain in DFT. Band edges are those of the unstrained bulk crystals in HSE06, plus any spin–orbit shift from r²SCAN in VASP, lined up by the atoms' potentials in each slab's middle, and followed to the interface along any field there.", "check_against_measurements": {"summary": "The barriers were compared with published measurements on 249 pairs, whatever face was measured and with a pair's two barriers related by its measured gap, and were 0.45 eV off for electrons and 0.53 for holes (root mean square), with the largest misses on wide gaps. Their differences between two substrates under one metal beat predicting none, though for electrons only narrowly without the gaps of over 5 eV, but those between two metals on one substrate didn't: they were 0.44 eV off against 0.38, though 70% of those measured at 0.2 eV or more had the right sign. The works were compared with those of 62 pairs, mostly from liquid drops on ceramics or glass and then raised by 28% (the median by which the solid metals' calculated surface energies exceed their liquids' measured surface tensions), and were 0.76 J/m² too high on average, most of all on nitrides, SiC and diamond, and their differences were worse than predicting none (1.04 against 0.54 J/m²). The dipole is unchecked. Where two metals' barriers were calculated to differ by 0.65 eV or more, the measured difference was typically a third of that, so a ranking of metals is the calculation's, and may not hold in real contacts. The 25 electron barriers that were calculated at 0.6 eV or less, with 1.5 eV or more for holes, were 0.5 eV too low on average. About a fifth of the library was added after this comparison: most of its magnets, ordered alloys and semimetals, every crystal of over 24 atoms, and those with Pr, Nd or a noble gas. Eleven electron barriers with those metals, seven of them Cr's, were then 0.77 eV off, or 0.43 without Cr on BN, which was 2.2 eV too low. Three more were stopped unfinished.", "properties": {"electron barrier": {"bar": "missed, with an error in a change of substrate of 0.63 eV, against a bar of 0.40 and 1.31 for predicting no change", "least_change_taken_as_resolved": "0.65 eV"}, "hole barrier": {"bar": "missed, with an error in a change of substrate of 0.80 eV, against a bar of 0.40 and 1.71 for predicting no change", "least_change_taken_as_resolved": "0.8 eV"}}, "failed": {"a barrier's change between two metals on one substrate": "an error of 0.44 eV, against a bar of 0.40 and 0.38 for predicting no change", "work of separation": "an error in a change of 1.04 J/m², against a bar of 0.45 and 0.54 for predicting no change"}}, "known_limit": "Against measurements of liquid metals on crystals with a gap, this method's works of separation did worse than predicting no change. They are those of ideal, clean faces, and can be many times the measured ones, above all on diamond, SiC and nitrides.", "warnings": ["Nothing tests how far the two crystals would react in time, or whether this interface could be grown. Other faces, endings or oxygen contents can give very different values."], "caution": "Some of these results are doubtful; see the notes after them.", "substrate": {"formula": "Al4CO4", "space_group": "Cmc2_1", "lattice_lengths_A": [5.732, 8.5, 9.073], "face": "(110)", "cells_in_the_ending": 1, "outer_planes_before_relaxing": "O, Al₂ at 0.7 Å, O at 1.2 Å, CO₂ at 1.8 Å", "on_the_relaxed_bare_face": "each element's outermost atom lies at a depth of 0.0 Å for O, 0.8 Å for Al and 1.8 Å for C", "hse06_gap_eV": 5.21, "r2scan_rvv10_gap_without_spin_orbit_coupling_eV": 4.27, "spin_orbit_coupling_included": false, "bare_ionisation_energy_eV": 7.4, "bare_electron_affinity_eV": 2.19}, "film": {"formula": "Cs", "space_group": "Im-3m", "lattice_lengths_A": [6.161, 6.161, 6.161], "face": "(110)", "cells_in_the_ending": 1, "outer_planes_before_relaxing": "Cs, Cs at 4.4 Å", "note": "The lattice lengths are the unstrained crystal's, and the bare levels the strained film's.", "bare_work_function_eV": 2.13}, "fit": "5 cells of Cs(110) on 3 of Al₄CO₄(110), with [1-1-3] along [1-1-2], in 139.5 Å² and 231 atoms; the film is strained by +2.0% and +1.9% in the plane and −1.2% along its normal", "values": {"electron_barrier_eV": 1.1, "hole_barrier_eV": 4.11, "work_of_separation_J_per_m2": 0.57, "shortest_distance_across_A": 2.77, "interface_dipole_eV": -1.16}, "standard_errors": {}, "definitions": {"electron_barrier_eV": "The substrate's conduction edge less the Fermi level.", "hole_barrier_eV": "The Fermi level less the substrate's valence edge.", "work_of_separation_J_per_m2": "The energy to part the interface into two relaxed slabs, with the film still strained.", "shortest_distance_across_A": "The shortest distance between an atom of the substrate and one of the film.", "interface_dipole_eV": "How far joining raises the film's levels against the substrate's, from where a common vacuum level puts them."}, "search": ["the learned potential PET-MAD, with D3's dispersion, relaxed 32 placings, and has a work of separation of 0.51 J/m² for this one", "Al₄CO₄ ends, before relaxing and in one cell of its face, in O, Al₂ at 0.7 Å, O at 1.2 Å, CO₂ at 1.8 Å"], "other_endings": [], "bonding": "shortest distance across 2.77 Å (Cs–O, the film's atom first); contacts within 1.17 times their covalent radii and 0.7 Å of both atoms' shortest: Cs–O 7.9 per nm² at 2.77–3.57 Å", "structure": {"cell_A": [[5.126, 9.073, 0.0], [-10.252, 9.073, 0.0], [0.0, 0.0, 44.8]], "symbols": "O Al Al O C O O Al Al Al Al O O C O Al Al O O Al Al O C O O Al Al Al Al O O C O Al Al O O Al Al O C O O Al Al Al Al O O C O Al Al O O Al Al O C O O Al Al Al Al O O C O Al Al O O Al Al O C O O Al Al Al Al O O C O Al Al O O Al Al O C O O Al Al Al Al O O C O Al Al O O Al Al O C O O Al Al Al Al O O C O Al Al O O Al Al O C O O Al Al Al Al O O C O Al Al O O Al Al O C O O Al Al Al Al O O C O Al Al O O Al Al O C O O Al Al Al Al O O C O Al Al O O Al Al O C O O Al Al Al Al O O C O Al Al O O Al Al O C O O Al Al Al Al O O C O Al Al O Cs Cs Cs Cs Cs Cs Cs Cs Cs Cs Cs Cs Cs Cs Cs", "substrate_atoms": 216, "positions_from_the_learned_potential_A": [[-4.65, 11.88, 6.93], [-0.74, 11.0, 7.75], [-3.59, 12.71, 7.95], [-0.36, 9.41, 8.22], [-2.01, 12.04, 8.74], [-2.06, 15.08, 8.88], [-4.55, 13.97, 8.78], [-3.65, 15.41, 9.33], [-1.13, 13.7, 9.36], [-5.35, 9.05, 9.89], [-2.66, 10.94, 10.18], [-1.87, 9.38, 10.57], [-4.39, 10.47, 10.59], [-4.39, 16.56, 10.6], [-0.9, 13.89, 11.15], [-8.08, 8.34, 11.57], [-5.48, 6.43, 11.74], [-2.66, 11.8, 11.76], [-6.95, 7.24, 12.33], [-4.15, 10.97, 12.34], [-1.52, 12.87, 12.52], [-3.52, 9.37, 12.95], [-0.09, 12.02, 13.5], [-5.21, 5.94, 13.5], [-2.59, 13.91, 13.58], [-6.94, 6.43, 13.92], [-4.27, 13.6, 14.14], [-8.54, 9.06, 14.72], [-0.75, 10.97, 14.93], [-5.09, 9.37, 15.28], [-2.48, 10.48, 15.35], [-7.6, 7.48, 15.35], [-4.16, 13.91, 15.9], [-6.16, 8.34, 16.32], [-3.55, 15.5, 16.5], [-0.73, 11.78, 16.52], [-5.03, 16.32, 17.08], [-2.21, 10.97, 17.11], [-4.73, 12.87, 17.29], [-1.6, 9.37, 17.7], [-3.29, 12.02, 18.25], [-3.29, 15.02, 18.26], [-0.67, 13.91, 18.33], [-5.02, 15.5, 18.67], [-2.35, 13.6, 18.89], [-6.62, 9.06, 19.47], [-3.95, 10.97, 19.68], [-3.17, 9.37, 20.03], [-0.55, 10.48, 20.1], [-5.67, 7.48, 20.11], [-2.22, 13.91, 20.66], [-9.36, 8.32, 21.07], [-6.74, 6.44, 21.26], [-3.93, 11.77, 21.3], [-8.2, 7.29, 21.87], [-0.3, 10.97, 21.85], [-2.82, 12.89, 22.03], [-4.89, 9.32, 22.44], [-1.37, 12.02, 23.02], [-6.47, 5.95, 23.02], [-3.86, 13.95, 23.05], [-3.06, 15.53, 23.46], [-0.4, 13.61, 23.67], [-9.75, 9.11, 24.21], [-2.16, 10.78, 24.19], [-1.23, 9.46, 24.92], [-3.8, 10.63, 24.58], [-3.7, 16.62, 24.9], [-5.39, 4.89, 25.37], [-7.41, 8.39, 26.05], [-4.99, 15.58, 25.78], [-6.25, 7.26, 26.74], [0.47, 2.81, 6.93], [-5.86, 11.0, 7.75], [1.53, 3.63, 7.95], [-5.49, 9.41, 8.22], [-7.13, 12.04, 8.74], [3.07, 6.01, 8.88], [0.58, 4.89, 8.78], [1.47, 6.34, 9.33], [-6.26, 13.7, 9.36], [4.9, 9.05, 9.89], [-7.78, 10.94, 10.18], [-7.0, 9.38, 10.57], [0.74, 1.4, 10.59], [0.73, 7.49, 10.6], [-6.03, 13.89, 11.15], [2.17, 8.34, 11.57], [-5.48, 15.5, 11.74], [-7.79, 11.8, 11.76], [3.3, 7.24, 12.33], [0.98, 1.89, 12.34], [-6.65, 12.87, 12.52], [-8.65, 9.37, 12.95], [-5.22, 12.02, 13.5], [-5.21, 15.02, 13.5], [2.53, 4.84, 13.58], [3.31, 6.43, 13.92], [0.85, 4.53, 14.14], [1.71, 9.06, 14.72], [-5.87, 10.97, 14.93], [0.03, 0.3, 15.28], [-7.6, 10.48, 15.35], [2.66, 7.48, 15.35], [0.96, 4.84, 15.9], [4.09, 8.34, 16.32], [1.58, 6.43, 16.5], [-5.86, 11.78, 16.52], [0.09, 7.24, 17.08], [-7.34, 10.97, 17.11], [0.4, 3.8, 17.29], [-6.73, 9.37, 17.7], [-8.42, 12.02, 18.25], [1.84, 5.94, 18.26], [-5.8, 13.91, 18.33], [0.11, 6.43, 18.67], [-7.48, 13.6, 18.89], [3.63, 9.06, 19.47], [-9.08, 10.97, 19.68], [-8.3, 9.37, 20.03], [-5.68, 10.48, 20.1], [-5.67, 16.55, 20.11], [-7.35, 13.91, 20.67], [0.88, 8.34, 21.07], [3.52, 6.43, 21.26], [1.19, 2.68, 21.3], [2.03, 7.27, 21.85], [-5.41, 10.95, 21.86], [-7.93, 12.87, 22.03], [-10.03, 9.31, 22.44], [-6.49, 12.03, 23.01], [-6.51, 15.01, 23.04], [1.24, 4.82, 23.05], [2.0, 6.4, 23.4], [-5.52, 13.6, 23.69], [0.41, 9.16, 24.25], [-7.26, 10.78, 24.18], [-6.35, 9.44, 24.87], [-8.92, 10.63, 24.57], [1.32, 7.51, 24.83], [-5.31, 13.93, 25.4], [2.93, 8.09, 25.6], [-0.02, 6.49, 25.72], [3.97, 7.25, 26.64], [0.47, 11.88, 6.93], [-0.74, 1.92, 7.75], [-3.59, 3.63, 7.95], [-0.36, 0.34, 8.22], [-2.01, 2.97, 8.74], [-2.06, 6.01, 8.88], [-4.55, 4.89, 8.78], [-3.65, 6.34, 9.33], [-1.13, 4.62, 9.36], [-0.22, 9.05, 9.89], [2.47, 10.94, 10.18], [3.26, 9.38, 10.57], [0.74, 10.47, 10.59], [-4.39, 7.49, 10.6], [-0.9, 4.81, 11.15], [-2.95, 8.34, 11.57], [-0.35, 6.43, 11.74], [-2.66, 2.72, 11.76], [-1.83, 7.24, 12.33], [0.98, 10.97, 12.34], [-1.52, 3.8, 12.52], [1.6, 9.37, 12.95], [-0.09, 2.94, 13.5], [-0.08, 5.94, 13.5], [-2.59, 4.84, 13.58], [-1.81, 6.43, 13.92], [-4.27, 4.53, 14.14], [-3.41, 9.06, 14.72], [-0.75, 1.9, 14.93], [0.03, 9.37, 15.28], [2.65, 10.48, 15.35], [-2.47, 7.48, 15.35], [-4.16, 4.84, 15.9], [-1.04, 8.34, 16.32], [-3.55, 6.43, 16.5], [-0.73, 2.71, 16.52], [-5.03, 7.24, 17.08], [2.91, 10.97, 17.11], [0.4, 12.87, 17.29], [3.53, 9.37, 17.7], [-3.29, 2.94, 18.25], [-3.29, 5.94, 18.26], [-0.67, 4.84, 18.33], [-5.02, 6.43, 18.67], [-2.35, 4.53, 18.89], [-1.49, 9.06, 19.47], [1.17, 10.97, 19.68], [1.96, 9.37, 20.03], [-0.55, 1.41, 20.1], [-0.55, 7.48, 20.11], [-2.22, 4.84, 20.67], [-4.24, 8.32, 21.07], [-1.61, 6.44, 21.27], [1.18, 11.79, 21.29], [-3.07, 7.28, 21.88], [-0.3, 1.87, 21.85], [-2.83, 3.83, 22.03], [0.27, 9.37, 22.47], [-1.4, 2.93, 23.0], [-1.34, 5.93, 23.04], [-3.86, 4.87, 23.07], [-3.07, 6.47, 23.48], [-0.42, 4.49, 23.68], [-4.66, 9.12, 24.23], [2.97, 10.79, 24.2], [3.9, 9.41, 24.85], [1.39, 10.54, 24.78], [-3.7, 7.55, 24.91], [-0.25, 4.82, 25.39], [-2.36, 8.4, 26.2], [-5.08, 6.55, 25.72], [-1.11, 7.25, 26.76], [-1.48, 1.57, 37.87], [1.08, 8.83, 33.57], [0.52, 2.6, 27.17], [-1.48, 12.46, 37.87], [-4.05, 10.65, 33.57], [0.05, 11.8, 27.12], [-6.61, 14.27, 37.87], [1.08, 3.39, 33.57], [-4.85, 11.68, 27.09], [-1.48, 7.02, 37.87], [-4.05, 5.2, 33.57], [-1.33, 6.83, 29.54], [-6.61, 8.83, 37.87], [-4.05, 16.09, 33.57], [-5.98, 8.19, 29.36]], "relaxed_positions_A": [[-4.65, 11.88, 6.93], [-0.74, 11.0, 7.75], [-3.59, 12.71, 7.95], [-0.36, 9.41, 8.22], [-2.01, 12.04, 8.74], [-2.06, 15.08, 8.88], [-4.55, 13.97, 8.78], [-3.65, 15.41, 9.33], [-1.13, 13.7, 9.36], [-5.35, 9.05, 9.89], [-2.66, 10.94, 10.18], [-1.87, 9.38, 10.57], [-4.39, 10.47, 10.59], [-4.39, 16.56, 10.6], [-0.9, 13.89, 11.15], [-8.08, 8.34, 11.57], [-5.48, 6.43, 11.74], [-2.66, 11.8, 11.76], [-6.95, 7.24, 12.33], [-4.15, 10.97, 12.34], [-1.52, 12.87, 12.52], [-3.52, 9.37, 12.95], [-0.09, 12.02, 13.5], [-5.21, 5.94, 13.5], [-2.59, 13.91, 13.58], [-6.94, 6.43, 13.92], [-4.27, 13.6, 14.14], [-8.54, 9.06, 14.72], [-0.75, 10.97, 14.93], [-5.09, 9.37, 15.28], [-2.48, 10.48, 15.35], [-7.6, 7.48, 15.35], [-4.16, 13.91, 15.9], [-6.16, 8.34, 16.32], [-3.55, 15.5, 16.5], [-0.73, 11.78, 16.52], [-5.03, 16.32, 17.08], [-2.21, 10.97, 17.11], [-4.73, 12.87, 17.29], [-1.6, 9.37, 17.7], [-3.29, 12.02, 18.25], [-3.29, 15.02, 18.26], [-0.67, 13.91, 18.33], [-5.02, 15.5, 18.67], [-2.35, 13.6, 18.89], [-6.62, 9.06, 19.47], [-3.95, 10.97, 19.68], [-3.17, 9.37, 20.03], [-0.55, 10.48, 20.1], [-5.67, 7.48, 20.11], [-2.24, 13.91, 20.66], [-9.37, 8.32, 21.07], [-6.75, 6.44, 21.27], [-3.92, 11.77, 21.29], [-8.22, 7.27, 21.86], [-0.29, 10.98, 21.86], [-2.82, 12.9, 22.05], [-4.87, 9.34, 22.44], [-1.37, 12.03, 23.03], [-6.49, 5.94, 23.02], [-3.88, 13.95, 23.05], [-3.08, 15.53, 23.46], [-0.41, 13.6, 23.69], [-9.76, 9.13, 24.22], [-2.16, 10.79, 24.2], [-1.25, 9.43, 24.87], [-3.81, 10.63, 24.59], [-3.72, 16.63, 24.9], [-5.4, 4.87, 25.4], [-7.45, 8.42, 26.07], [-5.01, 15.58, 25.83], [-6.28, 7.28, 26.74], [0.47, 2.81, 6.93], [-5.86, 11.0, 7.75], [1.53, 3.63, 7.95], [-5.49, 9.41, 8.22], [-7.13, 12.04, 8.74], [3.07, 6.01, 8.88], [0.58, 4.89, 8.78], [1.47, 6.34, 9.33], [-6.26, 13.7, 9.36], [4.9, 9.05, 9.89], [-7.78, 10.94, 10.18], [-7.0, 9.38, 10.57], [0.74, 1.4, 10.59], [0.73, 7.49, 10.6], [-6.03, 13.89, 11.15], [2.17, 8.34, 11.57], [-5.48, 15.5, 11.74], [-7.79, 11.8, 11.76], [3.3, 7.24, 12.33], [0.98, 1.89, 12.34], [-6.65, 12.87, 12.52], [-8.65, 9.37, 12.95], [-5.22, 12.02, 13.5], [-5.21, 15.02, 13.5], [2.53, 4.84, 13.58], [3.31, 6.43, 13.92], [0.85, 4.53, 14.14], [1.71, 9.06, 14.72], [-5.87, 10.97, 14.93], [0.03, 0.3, 15.28], [-7.6, 10.48, 15.35], [2.66, 7.48, 15.35], [0.96, 4.84, 15.9], [4.09, 8.34, 16.32], [1.58, 6.43, 16.5], [-5.86, 11.78, 16.52], [0.09, 7.24, 17.08], [-7.34, 10.97, 17.11], [0.4, 3.8, 17.29], [-6.73, 9.37, 17.7], [-8.42, 12.02, 18.25], [1.84, 5.94, 18.26], [-5.8, 13.91, 18.33], [0.11, 6.43, 18.67], [-7.48, 13.6, 18.89], [3.63, 9.06, 19.47], [-9.08, 10.97, 19.68], [-8.3, 9.37, 20.03], [-5.68, 10.48, 20.1], [-5.67, 16.55, 20.11], [-7.36, 13.91, 20.66], [0.88, 8.34, 21.07], [3.51, 6.43, 21.26], [1.2, 2.69, 21.29], [2.02, 7.25, 21.83], [-5.4, 10.97, 21.88], [-7.93, 12.87, 22.04], [-10.02, 9.32, 22.44], [-6.49, 12.03, 23.03], [-6.52, 15.0, 23.04], [1.22, 4.82, 23.03], [1.99, 6.4, 23.39], [-5.53, 13.6, 23.71], [0.42, 9.15, 24.25], [-7.27, 10.8, 24.22], [-6.37, 9.42, 24.85], [-8.93, 10.64, 24.57], [1.32, 7.5, 24.82], [-5.34, 13.94, 25.42], [2.91, 8.12, 25.62], [-0.01, 6.46, 25.73], [3.95, 7.28, 26.66], [0.47, 11.88, 6.93], [-0.74, 1.92, 7.75], [-3.59, 3.63, 7.95], [-0.36, 0.34, 8.22], [-2.01, 2.97, 8.74], [-2.06, 6.01, 8.88], [-4.55, 4.89, 8.78], [-3.65, 6.34, 9.33], [-1.13, 4.62, 9.36], [-0.22, 9.05, 9.89], [2.47, 10.94, 10.18], [3.26, 9.38, 10.57], [0.74, 10.47, 10.59], [-4.39, 7.49, 10.6], [-0.9, 4.81, 11.15], [-2.95, 8.34, 11.57], [-0.35, 6.43, 11.74], [-2.66, 2.72, 11.76], [-1.83, 7.24, 12.33], [0.98, 10.97, 12.34], [-1.52, 3.8, 12.52], [1.6, 9.37, 12.95], [-0.09, 2.94, 13.5], [-0.08, 5.94, 13.5], [-2.59, 4.84, 13.58], [-1.81, 6.43, 13.92], [-4.27, 4.53, 14.14], [-3.41, 9.06, 14.72], [-0.75, 1.9, 14.93], [0.03, 9.37, 15.28], [2.65, 10.48, 15.35], [-2.47, 7.48, 15.35], [-4.16, 4.84, 15.9], [-1.04, 8.34, 16.32], [-3.55, 6.43, 16.5], [-0.73, 2.71, 16.52], [-5.03, 7.24, 17.08], [2.91, 10.97, 17.11], [0.4, 12.87, 17.29], [3.53, 9.37, 17.7], [-3.29, 2.94, 18.25], [-3.29, 5.94, 18.26], [-0.67, 4.84, 18.33], [-5.02, 6.43, 18.67], [-2.35, 4.53, 18.89], [-1.49, 9.06, 19.47], [1.17, 10.97, 19.68], [1.96, 9.37, 20.03], [-0.55, 1.41, 20.1], [-0.55, 7.48, 20.11], [-2.23, 4.85, 20.66], [-4.24, 8.33, 21.08], [-1.62, 6.44, 21.27], [1.18, 11.79, 21.27], [-3.09, 7.27, 21.86], [-0.28, 1.88, 21.86], [-2.83, 3.84, 22.03], [0.29, 9.38, 22.46], [-1.41, 2.93, 22.99], [-1.36, 5.93, 23.03], [-3.88, 4.87, 23.06], [-3.09, 6.46, 23.47], [-0.43, 4.48, 23.68], [-4.67, 9.14, 24.24], [2.96, 10.8, 24.2], [3.89, 9.41, 24.83], [1.39, 10.53, 24.8], [-3.73, 7.55, 24.9], [-0.27, 4.8, 25.39], [-2.36, 8.41, 26.11], [-5.09, 6.53, 25.77], [-1.14, 7.26, 26.72], [-1.3, 1.58, 37.72], [1.26, 8.84, 33.42], [0.35, 2.48, 27.21], [-1.3, 12.47, 37.72], [-3.87, 10.65, 33.42], [0.09, 11.72, 27.2], [-6.43, 14.28, 37.72], [1.26, 3.39, 33.42], [-4.84, 11.65, 27.16], [-1.3, 7.02, 37.72], [-3.87, 5.21, 33.42], [-1.23, 7.34, 29.48], [-6.43, 8.84, 37.72], [-3.87, 16.1, 33.42], [-6.1, 8.0, 29.41]], "largest_force_eV_per_A": 0.033}, "notes_on_the_results": {"warnings": ["The joined cell has rearranged, moving an atom of Cs in Cs by 3.6 Å, and another search could end elsewhere.", "In the joined cell, through much of the slab of Cs, some distances between neighbours have changed by about 0.4 Å beyond any strain, so it may no longer have the structure that is named."]}, "run_times": ["structure search with the learned potential PET-MAD and D3 (231 atoms): 940 s on 16 vCPUs (AMD EPYC).", "r²SCAN+rVV10 potentials and edges of a bulk crystal in our DFT code (18 atoms): 7 s on 16 vCPUs (AMD EPYC).", "HSE06 band edges of a bulk crystal in our DFT code (18 atoms): 10 s on 16 vCPUs (AMD EPYC).", "r²SCAN+rVV10 relaxation of a slab in our DFT code, 3 runs (15 to 231 atoms): 52 to 4,146 s each on 16 vCPUs (Intel Xeon).", "r²SCAN+rVV10 single point of a slab in our DFT code (231 atoms): 889 s on 60 vCPUs (AMD EPYC).", "r²SCAN+rVV10 relaxation of a slab in our DFT code (216 atoms): 288 s on 16 vCPUs (Intel Xeon).", "r²SCAN+rVV10 single point of a slab in our DFT code (216 atoms): 564 s on 16 vCPUs (Intel Xeon).", "r²SCAN+rVV10 single point of a slab in our DFT code (15 atoms): 56 s on 16 vCPUs (AMD EPYC)."]}